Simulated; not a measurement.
{"formula": "RbAlH2", "space_group": "Pnma", "property": "orbital make-up of the electronic states", "method": {"name": "r²SCAN, with Löwdin's projections of the states", "program": "our DFT code", "known_error": "In our tests on 61 crystals, our DFT code and VASP agreed within 0.05 eV on a centre and 1 point on a share nine times in ten, but another choice of orbitals often changes a share by 10 to 60% of itself, and typically moves a centre by 0.1 eV, or by 0.3 for an early metal's d and 0.7 for a metal's p."}, "notes": ["Our DFT code projects the states on free atoms' orbitals, made orthogonal by Löwdin's method, and our own script averages over energy, so counts and shares are approximate.", "A shell's centre is the mean energy of the middle 80% of its filled states, over all its element's atoms, and its marks are the means around their 10% and 90% points. Its count includes its share of the bonds, so a formally empty shell has one too.", "Energies are from the valence-band top, and states are counted down to −12 eV, or −17 for Rb 4p and Al 3p. A shell may have gaps between its marks, so its centre is a mean and needn't be a level. Weight in a distant band can pull a mark far out, and the centre too.", "The shares of the highest filled and the lowest empty state are means over any states that are degenerate with them. Those within 0.3 eV can differ, since a flatter band nearby can outweigh that state.", "These states are calculated without spin–orbit coupling, which would split Rb 4p.", "The remaining notes are on the crystal's structure and ground state.", "The gap in r²SCAN is typically 20 to 30% too narrow, by our tests."], "caution": "Some of these results are doubtful; see the notes after them.", "values": {"filled_shells": {"Rb 4p": {"electrons_per_atom": 6.0, "centre_eV": -12.42, "lower_mark_eV": -12.6, "upper_mark_eV": -12.3}, "Al 3p": {"electrons_per_atom": 2.3, "centre_eV": -2.63, "lower_mark_eV": -5.7, "upper_mark_eV": -0.7}, "H 1s": {"electrons_per_atom": 1.2, "centre_eV": -4.3, "lower_mark_eV": -6.6, "upper_mark_eV": -2.5}}, "shares_within_0.3_eV_of_the_valence_band_top_percent": {"Al 3p": 96, "the rest": 4}, "shares_within_0.3_eV_of_the_conduction_band_bottom_percent": {"Al 3p": 44, "H 1s": 14, "the rest": 42}, "shares_of_the_highest_filled_state_percent": {"Al 3p": 98, "the rest": 2}, "shares_of_the_lowest_empty_state_percent": {"Al 3p": 59, "H 1s": 9, "the rest": 33}}, "structure": {"cell": {"a": 7.493, "b": 4.672, "c": 9.609}, "sites": [["Rb", "4c", 0.1155, 0.25, 0.1718], ["Al", "4c", 0.0681, 0.25, 0.5378], ["H", "4c", 0.1034, 0.25, 0.7101], ["H", "4c", 0.2834, 0.25, 0.4863]], "relaxed_in": "r²SCAN", "starting_structure": "a guess, made by putting other elements into another crystal's structure, and relaxing or resizing it with learned potentials"}, "ground_state": {"method": "r²SCAN", "program": "our DFT code", "energy_above_hull_meV_per_atom": 3, "magnetic_order": "none"}, "notes_on_the_results": {"notes": ["The highest energy at which Rb 4p holds most of the states is −12.22 eV, and the next band begins 4.60 eV above that.", "The rest of the states lies in shells that aren't named, such as most elements' outer s, or in no orbital, as between the atoms. At the conduction-band bottom it is so large that the named shells are a poor description. Most metals' empty p shells aren't projected on, so their neighbours' counts and shares take in part of that weight."]}, "run_times": {"this_property": ["Our DFT code, r²SCAN single point with density of states (16 atoms, 72 k-points, 576-point k-mesh for the density of states): 23 s on 16 vCPUs (Intel Xeon)."]}}